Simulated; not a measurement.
{"series": "Tensile strength of grain boundaries in MoSi2 (C11b): twins by 180° about the boundary's normal", "what_changes": "the plane", "about": "These values are gathered from the members' own records, and the series may have further members that aren't given here. A pair of members is compared in the methods that have both. The methods disagree on it if two put it in opposite orders, each by more than any stated margin, and it's otherwise too close to tell if one is within that margin. Signs are counted likewise. A percentage is null where the mean size is within the margin. Agreement between methods doesn't show that they're right.", "quantities": [{"quantity": "the ideal tensile strength, in GPa", "methods_and_checks": ["Plane-wave PAW DFT in VASP 6.6.1 (our patched build, which its runs name), at 0 K, without vibrations or spin–orbit coupling. A periodic bicrystal is stretched along its boundaries' normal, with its width held at the bulk's and no shear strain, and its atoms are relaxed at each step. The strength is the highest normal stress on that path. r²SCAN, PBEsol and RPBE each have a path of their own, on their own lattice and with their own random shaking. The cell is too small for a crack or a dislocation to start locally, so this is an ideal strength, far above a real one. In our tests, other shaking and a finer k-mesh changed 15 strengths of six boundaries by a median 2%, but one by over 10% (Cu with Bi), and moved Cu's stresses before the peak by up to 9% of its strength, and Al's by about 5%. Merely rerunning an Ir boundary that rearranges changed its strength by up to 12%. Doubling the cell's narrow side lowered the strength of Mo's Σ5 (310) by 11%, and made the Σ3 (111) of Mo and W give way sooner too, but didn't change that of NiAl's Σ5 (310). A second code, our DFT code, with the unstretched cell's height and shear relaxed, gave seven r²SCAN strengths from 5% lower to 0.5% higher. Ideal strengths of grain boundaries have no lab check, as real ones fail from flaws at far lower stresses."], "members": [{"member": "(101)[010] symmetric tilt boundary", "r²SCAN": 41.0, "PBEsol": 39.0, "RPBE": 35.1}, {"member": "(103)[010] symmetric tilt boundary", "r²SCAN": 33.6, "PBEsol": 34.3, "RPBE": 30.6}, {"member": "(112)[1-10] symmetric tilt boundary", "r²SCAN": 23.5, "PBEsol": 27.0, "RPBE": 22.8}], "agreement": {"margin": 2.1, "all methods": {"on_each_member's_sign": {"agree": 3, "disagree": 0}, "on_each_pair's_order": {"agree": 3, "disagree": 0}}, "PBEsol against r²SCAN": {"on_each_member's_sign": {"agree": 3, "disagree": 0}, "on_each_pair's_order": {"agree": 3, "disagree": 0}, "mean_difference": 0.733, "mean_absolute_difference_as_percent_of_the_mean_size": 6.3, "mean_absolute_difference_in_changes_between_members_as_percent_of_their_mean_size": 31.4}, "RPBE against r²SCAN": {"on_each_member's_sign": {"agree": 3, "disagree": 0}, "on_each_pair's_order": {"agree": 3, "disagree": 0}, "mean_difference": -3.2, "mean_absolute_difference_as_percent_of_the_mean_size": 9.8, "mean_absolute_difference_in_changes_between_members_as_percent_of_their_mean_size": 29.7}}}, {"quantity": "its change from that of the perfect crystal, or of the weaker grain where they differ, in per cent", "methods_and_checks": ["Plane-wave PAW DFT in VASP 6.6.1 (our patched build, which its runs name), at 0 K, without vibrations or spin–orbit coupling. A periodic bicrystal is stretched along its boundaries' normal, with its width held at the bulk's and no shear strain, and its atoms are relaxed at each step. The strength is the highest normal stress on that path. r²SCAN, PBEsol and RPBE each have a path of their own, on their own lattice and with their own random shaking. The cell is too small for a crack or a dislocation to start locally, so this is an ideal strength, far above a real one. In our tests, other shaking and a finer k-mesh changed 15 strengths of six boundaries by a median 2%, but one by over 10% (Cu with Bi), and moved Cu's stresses before the peak by up to 9% of its strength, and Al's by about 5%. Merely rerunning an Ir boundary that rearranges changed its strength by up to 12%. Doubling the cell's narrow side lowered the strength of Mo's Σ5 (310) by 11%, and made the Σ3 (111) of Mo and W give way sooner too, but didn't change that of NiAl's Σ5 (310). A second code, our DFT code, with the unstretched cell's height and shear relaxed, gave seven r²SCAN strengths from 5% lower to 0.5% higher. Ideal strengths of grain boundaries have no lab check, as real ones fail from flaws at far lower stresses."], "members": [{"member": "(101)[010] symmetric tilt boundary", "r²SCAN": -6.0, "PBEsol": -8.7, "RPBE": -8.7}, {"member": "(103)[010] symmetric tilt boundary", "r²SCAN": -17.0, "PBEsol": -16.7, "RPBE": -16.5}, {"member": "(112)[1-10] symmetric tilt boundary", "r²SCAN": -36.2, "PBEsol": -26.1, "RPBE": -30.1}], "agreement": {"margin": 10.0, "all methods": {"on_each_member's_sign": {"agree": 2, "disagree": 0, "too_close_to_tell": 1}, "on_each_pair's_order": {"agree": 1, "disagree": 0, "too_close_to_tell": 2}}, "PBEsol against r²SCAN": {"on_each_member's_sign": {"agree": 2, "disagree": 0, "too_close_to_tell": 1}, "on_each_pair's_order": {"agree": 1, "disagree": 0, "too_close_to_tell": 2}, "mean_difference": 2.57, "mean_absolute_difference_as_percent_of_the_mean_size": 22.1, "mean_absolute_difference_in_changes_between_members_as_percent_of_their_mean_size": 42.4}, "RPBE against r²SCAN": {"on_each_member's_sign": {"agree": 2, "disagree": 0, "too_close_to_tell": 1}, "on_each_pair's_order": {"agree": 2, "disagree": 0, "too_close_to_tell": 1}, "mean_difference": 1.3, "mean_absolute_difference_as_percent_of_the_mean_size": 15.7, "mean_absolute_difference_in_changes_between_members_as_percent_of_their_mean_size": 29.1}}}]}